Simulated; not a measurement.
{"property": "binding of a point defect to a dislocation", "host": "Pt", "host_structure": "fcc", "dislocation": "1/2⟨110⟩ 60° dislocation", "burgers_vector": "1/2⟨110⟩, 2.77 Å long", "line": "⟨110⟩", "glide_plane": "{111}", "defect": "Cu in place of Pt", "series": ["Substitutes for Pt, and its vacancy, at the 1/2⟨110⟩ 60° dislocation in Pt, by defect", "Cu in place of Pt at the dislocations of Pt, by dislocation", "Substitutional Cu at the 1/2⟨110⟩ 60° dislocation in fcc elements, by host"], "definition": "The defect's energy in the perfect crystal less that at its best place found at the core, each over the same cell without it, so that a positive value means attraction. The defect is defined by the atoms added and removed, and may take any shape.", "cell": "A periodic cell of 630 atoms, 8.3 Å long along the line, has two straight dislocations of opposite sign. Each lies 22 Å from the nearest other, and the cell was strained to cancel its mean normal stresses across the line, which leaves shear stresses of up to 0.9 GPa. Like dislocations repeat every 42 Å on a glide plane, which makes a split or spread core narrower than a lone one. One dislocation takes the defect.", "method": "Plane-wave PAW DFT in our DFT code, at 0 K, with no vibrations or spin–orbit coupling. Every run has a cutoff of 330 eV (the middle of its fade, and below the program's default for many elements), with our DFT code's larger frozen core for Pt, and Gaussian smearing of 0.25 eV. PBEsol relaxed the structures, at its own lattice. The values in r²SCAN and RPBE are single points on those, scaled to each one's own volume. Each supercell's energy follows our DFT code's search for lower electronic states, magnetic ones included. The reference is a perfect supercell of 243 atoms with the same length along the line. Forces are under 0.02 eV/Å, with the atoms over 11 Å across the line from the defect held, on a 1×1×2 k-mesh that is shifted by a quarter step. Half-shifted meshes of 2×2×8 and 3×3×8 in the two cells, run from the same moments with no new search, change PBEsol's binding by +0.00 eV, which is added to each method's value. They also decide between places within 0.08 eV.", "search": "At the core the learned potential PET-MAD made 37 relaxations, from unlike sites and from random leaps. DFT relaxed 6 structures: the lowest of those and some sites picked for their strain or bonding. The perfect crystal was searched likewise, with 1 in DFT.", "known_errors": "This kind of calculation narrowly missed its check against measurements. r²SCAN gave 9 of 13 bindings within a factor of 1.5 (median error 18%), while H in Al, N in Fe, O in Ta and Ag in Al were 36 to 70% too weak. Differences between like cases had 13 of 16 signs right, but a median error of 53%, where 50% was allowed. That covers only the hosts Al, Fe, Ni, Cu, Ag, Ta and W. In a test with embedded-atom potentials, this cell bound a vacancy 15% more strongly in Al and 26% more strongly in Cu than a cell over twice as wide. In 5 DFT repeats, a line at least half as long again changed the binding by 0.015 eV (3%) on average. In 11 random cases, a search twice as wide and from another seed changed none by over 0.03 eV (3%). On nine bindings in Al, Cu, Mo and W, eight of them in smaller cells, r²SCAN in VASP differed by 0.012 eV (2%) on average, and by at most 0.035 eV (9%). On 27 in Al, Nb and Ta it differed by 0.029 eV (4%) on average, and most for Fe, whose moments differed too: by 0.12 eV (14%) in Ta, and by 0.23 eV in Nb, where our DFT code found no binding. In 58 tests of r²SCAN, PBEsol and RPBE on small cells, these settings gave forces within 0.5% of those at 600 eV with the default cores.", "binding_energy_eV": {"PBEsol": 0.05, "r²SCAN": 0.01, "RPBE": 0.02}, "agreement": "At least one is within 0.03 eV of zero, so the sign is unsure. They span 0.04 eV, or 150% of their mean size.", "by_place": {"about": "PBEsol's binding at each unlike place that it relaxed, on the relaxations' mesh, plus the finer meshes' change of the best place's binding. So the other rows can be 0.1 eV off.", "columns": ["x from the core's middle (Å)", "y", "the clean site's volume (% over the crystal's)", "nearest atoms", "binding (eV)"], "rows": [[0.2, -0.4, -1.1, "12 Pt at 2.54–2.98 Å", 0.05], [-1.3, -2.7, -1.1, "12 Pt at 2.64–2.80 Å", 0.04], [-2.0, -0.4, -1.8, "11 Pt at 2.56–2.81 Å", 0.02], [-7.7, -11.7, -0.2, "12 Pt at 2.70–2.77 Å", 0.01, "between the dislocations"], [2.5, -0.4, -0.4, "11 Pt at 2.53–2.83 Å", -0.01], [1.0, 2.0, 7.7, "12 Pt at 2.61–3.24 Å", -0.14]]}, "structures_in_PBEsol": {"about": "Of the main states. Atoms are given in Å from the guest, with z along the line, and at the core y normal to {111}. The crystal's nearest neighbours are 2.77 Å apart. A Löwdin charge depends on its basis, and suits only a comparison of the two places.", "clean_core": {"atoms_unlike_the_crystal's_by_common_neighbour_analysis_in_2.77_ang_of_line": {"hcp": 4, "other": 3}}, "at_the_core": {"ang_from_the_core's_middle": 0.4, "side": "the extra half-plane's (compressed)", "clean_site's_Voronoi_volume_percent_over_the_crystal's": -1.1, "nearest_atoms": "12 Pt at 2.54–2.98 Å", "ang_off_its_site": 0.01, "host_atoms_that_moved_over_0.3_bonds": 0, "Lowdin_charge_e": 0.5, "moment_added_to_the_cell_muB": 0.0, "atoms": ["Cu 0.00 0.00 0.00", "Pt 2.22 0.01 1.23", "Pt -2.19 -0.05 -1.31", "Pt -2.21 -0.05 1.42", "Pt 0.70 2.26 -1.16", "Pt 2.25 -0.01 -1.48", "Pt 0.01 -0.01 2.73", "Pt 0.01 -0.01 -2.74", "Pt 0.80 -2.30 1.30", "Pt -1.51 -2.35 -0.02", "Pt 0.80 -2.30 -1.45", "Pt 0.72 2.30 1.60", "Pt -1.94 2.26 0.09", "Pt 3.14 -2.27 -0.15", "Pt -1.52 -2.36 2.75", "Pt -1.52 -2.36 -2.79", "Pt -1.99 2.26 -2.68", "Pt -1.95 2.26 2.86"]}, "in_the_perfect_crystal": {"nearest_atoms": "12 Pt at 2.73–2.74 Å", "ang_off_its_site": 0.0, "host_atoms_that_moved_over_0.3_bonds": 0, "Lowdin_charge_e": 0.5, "moment_added_to_the_cell_muB": 0.0, "atoms": ["Cu 0.00 0.00 0.00", "Pt 1.58 2.23 0.00", "Pt -1.58 -2.23 0.00", "Pt 0.00 0.00 -2.73", "Pt 0.00 0.00 2.73", "Pt 2.37 0.00 1.37", "Pt -2.37 0.00 -1.37", "Pt -0.79 2.23 1.37", "Pt 0.79 -2.23 -1.37", "Pt 2.37 0.00 -1.37", "Pt -2.37 0.00 1.37", "Pt -0.79 2.23 -1.37", "Pt 0.79 -2.23 1.37", "Pt -3.19 2.26 0.00", "Pt 3.19 -2.26 0.00", "Pt 1.60 2.26 2.77", "Pt -1.60 -2.26 -2.77", "Pt -1.60 -2.26 2.77", "Pt 1.60 2.26 -2.77"]}}, "run_times": ["PBEsol relaxation of the host alone in the dipole's cell, with a search for lower electronic states, in our DFT code (630 atoms): 167 s on one H200.", "a search of a defect's sites and shapes, with the learned potential PET-MAD, 2 runs (243 to 630 atoms): 148 to 165 s each on 16 vCPUs (AMD EPYC, Intel Xeon).", "PBEsol relaxation of the defect in the dipole's cell, with a search for lower electronic states, in our DFT code, 6 runs (630 atoms): 160 to 163 s each on one H100.", "PBEsol single point of the host alone in the dipole's cell, on a finer mesh, in our DFT code (630 atoms): 90 s on one H200.", "PBEsol single point of the defect in the dipole's cell, on a finer mesh, in our DFT code, 3 runs (630 atoms): 164 to 167 s each on one H100.", "r²SCAN single point of the defect in the dipole's cell, with a search for lower electronic states, in our DFT code (630 atoms): 269 s on one H100.", "r²SCAN single point of the host alone in the dipole's cell, with a search for lower electronic states, in our DFT code (630 atoms): 267 s on one H100.", "RPBE single point of the defect in the dipole's cell, with a search for lower electronic states, in our DFT code (630 atoms): 146 s on one H100.", "RPBE single point of the host alone in the dipole's cell, with a search for lower electronic states, in our DFT code (630 atoms): 136 s on one H100.", "PBEsol relaxation of the host alone in the perfect supercell, with a search for lower electronic states, in our DFT code (243 atoms): 576 s on 16 vCPUs (AMD EPYC).", "PBEsol relaxation of the defect in the perfect supercell, with a search for lower electronic states, in our DFT code (243 atoms): 27 s on one H100.", "PBEsol single point of the host alone in the perfect supercell, on a finer mesh, in our DFT code (243 atoms): 25 s on one H200.", "PBEsol single point of the defect in the perfect supercell, on a finer mesh, in our DFT code (243 atoms): 28 s on one H100.", "r²SCAN single point of the defect in the perfect supercell, with a search for lower electronic states, in our DFT code (243 atoms): 41 s on one H100.", "r²SCAN single point of the host alone in the perfect supercell, with a search for lower electronic states, in our DFT code (243 atoms): 1,167 s on 16 vCPUs (AMD EPYC).", "RPBE single point of the defect in the perfect supercell, with a search for lower electronic states, in our DFT code (243 atoms): 24 s on one H100.", "RPBE single point of the host alone in the perfect supercell, with a search for lower electronic states, in our DFT code (243 atoms): 668 s on 16 vCPUs (AMD EPYC)."]}